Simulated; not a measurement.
{"formula": "La2P3N7", "space_group": "C2/c", "property": "orbital make-up of the electronic states", "method": {"name": "r²SCAN, with Löwdin's projections of the states", "program": "our DFT code", "known_error": "In our tests on 61 crystals, our DFT code and VASP agreed within 0.05 eV on a centre and 1 point on a share nine times in ten, but another choice of orbitals often changes a share by 10 to 60% of itself, and typically moves a centre by 0.1 eV, or by 0.3 for an early metal's d and 0.7 for a metal's p."}, "notes": ["Our DFT code projects the states on free atoms' orbitals, made orthogonal by Löwdin's method, and our own script averages over energy, so counts and shares are approximate.", "A shell's centre is the mean energy of the middle 80% of its filled states, over all its element's atoms, and its marks are the means around their 10% and 90% points. Its count includes its share of the bonds, so a formally empty shell has one too.", "What a shell has below the lowest energy that is counted, as in the 2s bands of N, O and F, is left out, so its count can be short.", "Energies are from the valence-band top, and states are counted down to −12 eV. A shell may have gaps between its marks, so its centre is a mean and needn't be a level. Weight in a distant band can pull a mark far out, and the centre too.", "The shares of the highest filled and the lowest empty state are means over any states that are degenerate with them. Those within 0.3 eV can differ, since a flatter band nearby can outweigh that state.", "The rest of the states lies in shells that aren't named, such as most elements' outer s, or in no orbital, as between the atoms. Most metals' empty p shells aren't projected on, so their neighbours' counts and shares take in part of that weight.", "The d shell of La is wide enough to take in part of the neighbours' states, so its weight in the filled states can be too high.", "The f shell of La is empty in the free atom, so its count is mixed in from other states, and its weight in the filled states depends much on the projection.", "r²SCAN puts the empty f levels of La too low, so their share of the lowest empty states can be too high.", "The remaining notes are on the crystal's structure and ground state.", "The gap in r²SCAN is typically 20 to 30% too narrow, by our tests."], "structure": {"cell": {"a": 7.851, "b": 10.39, "c": 7.82, "beta": 111.1}, "sites": [["La", "8f", 0.2264, 0.042, 0.4787], ["P", "4e", 0, 0.7436, 0.25], ["P", "8f", 0.1145, 0.273, 0.1338], ["N", "4e", 0, 0.3445, 0.25], ["N", "8f", 0.0293, 0.3472, 0.9303], ["N", "8f", 0.107, 0.1212, 0.1336], ["N", "8f", 0.177, 0.163, 0.7713]], "relaxed_in": "r²SCAN", "starting_structure": "a guess, made by putting other elements into another crystal's structure, and relaxing or resizing it with learned potentials"}, "values": {"filled_shells": {"La 5d": {"electrons_per_atom": 1.3, "centre_eV": -2.76, "lower_mark_eV": -5.7, "upper_mark_eV": -0.9}, "La 4f": {"electrons_per_atom": 0.2, "centre_eV": -1.71, "lower_mark_eV": -5.0, "upper_mark_eV": -0.3}, "P 3p": {"electrons_per_atom": 1.4, "centre_eV": -6.31, "lower_mark_eV": -9.7, "upper_mark_eV": -3.2}, "N 2p": {"electrons_per_atom": 4.2, "centre_eV": -3.05, "lower_mark_eV": -7.4, "upper_mark_eV": -0.6}}, "shares_within_0.3_eV_of_the_valence_band_top_percent": {"N 2p": 88, "La 5d": 3, "La 4f": 3, "P 3p": 1, "the rest": 4}, "shares_within_0.3_eV_of_the_conduction_band_bottom_percent": {"La 5d": 59, "La 4f": 16, "N 2p": 7, "P 3p": 7, "the rest": 12}, "shares_of_the_highest_filled_state_percent": {"N 2p": 87, "La 4f": 3, "P 3p": 2, "La 5d": 2, "the rest": 5}, "shares_of_the_lowest_empty_state_percent": {"La 5d": 63, "La 4f": 11, "P 3p": 9, "N 2p": 5, "the rest": 12}}, "ground_state": {"method": "r²SCAN", "program": "our DFT code", "energy_above_hull_meV_per_atom": 0, "magnetic_order": "none"}, "run_times": {"this_property": ["Our DFT code, r²SCAN single point with density of states (24 atoms, 100 k-points, 800-point k-mesh for the density of states): 58 s on 16 vCPUs (AMD EPYC)."]}}